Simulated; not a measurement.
{"formula": "Sc4RhGe8", "space_group": "Pmm2", "property": "plasma frequency and Fermi velocity", "method": {"name": "r²SCAN", "program": "The DFT code and BoltzTraP2 26.3.1", "known_error": "In our tests on 28 metals, its plasma frequencies missed the measured ones by 13% in the median and were mostly too high, most of all in the magnets Fe and FeSn, at 1.7 and 2.6 times the measured."}, "notes": ["BoltzTraP2 interpolated the bands from 1056 irreducible k-points. The sums over the Fermi surface are at 300 K, without spin–orbit coupling. The plasma frequency is Drude's, unscreened. All electrons are taken to have one mean free path λ, which isn't calculated. Correlations that make electrons heavier are left out."], "values": {"plasma_frequency_eV": 3.78, "rms_fermi_velocity_1e5_m_per_s": 5.17, "resistivity_times_mean_free_path_1e-16_ohm_m2": 19.2, "lowest_plasma_frequency_eV": 2.09, "highest_plasma_frequency_eV": 4.74, "resistivity_times_mean_free_path_along_best_axis_1e-16_ohm_m2": 12.4, "resistivity_times_mean_free_path_along_worst_axis_1e-16_ohm_m2": 49.0}, "structure": {"cell": {"a": 3.852, "b": 3.928, "c": 15.657}, "sites": [["Sc", "1a", 0, 0, 0], ["Sc", "1b", 0, 0.5, 0.482], ["Sc", "1c", 0.5, 0, 0.2011], ["Sc", "1d", 0.5, 0.5, 0.6911], ["Rh", "1a", 0, 0, 0.777], ["Ge", "1a", 0, 0, 0.3426], ["Ge", "1a", 0, 0, 0.6259], ["Ge", "1b", 0, 0.5, 0.1581], ["Ge", "1b", 0, 0.5, 0.8681], ["Ge", "1c", 0.5, 0, 0.522], ["Ge", "1c", 0.5, 0, 0.8707], ["Ge", "1d", 0.5, 0.5, 0.0512], ["Ge", "1d", 0.5, 0.5, 0.3389]], "relaxed_in": "r²SCAN", "starting_structure": "a guess, made by putting other elements into a known structure and scaling its cell"}, "ground_state": {"method": "r²SCAN", "program": "dft", "energy_above_hull_meV_per_atom": 85, "magnetic_order": "none"}, "notes_on_the_results": {"notes": ["The plasma frequency is 4.74 eV along a, 4.01 along b and 2.09 along c, with a root mean square of 3.78. On their own k-mesh, these sums have 0.37 states per eV and atom at the Fermi level.", "The resistivity times λ is 12.4 × 10⁻¹⁶ Ω m² along a, 18.2 along b and 49.0 along c, with a harmonic mean of 19.2."]}, "run_times": {"this_property": ["r²SCAN single point with band energies, 7 runs (13 atoms, 196 k-points): from 17 s (bands at 74 k-points) to 66 s (bands at 320 k-points) on 16 vCPUs, summing to 5.2 min.", "BoltzTraP2, band interpolation and Boltzmann transport, 4 runs (13 atoms, 8 bands): from 3 s (74 irreducible k-points) to 7 s (1,056 irreducible k-points) on 4 vCPUs (Intel Xeon), summing to 17 s.", "Together these used 85 vCPU-minutes."]}}